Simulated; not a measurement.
{"formula": "Y4TiRh5", "space_group": "P4/mmm", "property": "Bader charges", "method": {"name": "r²SCAN, with Bader's analysis of the density", "program": "our DFT code", "known_error": "In our tests on over 100 crystals, our DFT code's and VASP's mean charges of an element differed by 0.01 e in the median, and by about 0.3 e at most, in perchlorates, where our DFT code's match a calculation with all the electrons."}, "notes": ["Sites are numbered by element in the order of the structure's list, and are given only where an element's atoms differ by 0.05 e or more.", "A Bader charge is not an oxidation state: in a salt it's usually smaller, and in an alloy it also counts how the atoms share the space.", "Our own script averages the atoms' charges, and gives any maximum of the density on a bond between two like atoms of a non-metal or metalloid to those atoms.", "Electrons between the atoms, as in an electride, count as an atom's unless the density has a maximum there."], "structure": {"cell": {"a": 3.29, "c": 17.423}, "sites": [["Y", "2g", 0, 0, 0.1925], ["Y", "2g", 0, 0, 0.3974], ["Ti", "1a", 0, 0, 0], ["Rh", "1d", 0.5, 0.5, 0.5], ["Rh", "2h", 0.5, 0.5, 0.0809], ["Rh", "2h", 0.5, 0.5, 0.2932]], "relaxed_in": "r²SCAN", "starting_structure": "a guess, made by putting other elements into a known structure and scaling its cell"}, "values": {"mean_charges_e": {"Y": 1.6, "Ti": 1.49, "Rh": -1.57}, "charges_of_unlike_sites_e": {"Rh1": -1.61, "Rh2": -1.51, "Rh3": -1.63}, "mean_basin_volumes_Å3": {"Y": 14.4, "Ti": 10.2, "Rh": 24.2}}, "ground_state": {"method": "r²SCAN", "program": "our DFT code", "energy_above_hull_meV_per_atom": 44, "magnetic_order": "none"}, "run_times": {"this_property": ["Our DFT code, r²SCAN single point with Bader charges (10 atoms, 484 k-points): 24 s on 4 vCPUs (AMD EPYC)."]}}